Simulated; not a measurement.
{"formula": "Y10Os2Br15", "space_group": "P-1", "property": "Bader charges", "method": {"name": "r²SCAN+rVV10, with Bader's analysis of the density", "program": "our DFT code", "known_error": "In our tests on over 100 crystals, our DFT code's and VASP's mean charges of an element differed by 0.01 e in the median, and by about 0.3 e at most, in perchlorates, where our DFT code's match a calculation with all the electrons."}, "notes": ["Sites are numbered by element in the order of the structure's list, and are given only where an element's atoms differ by 0.05 e or more.", "A Bader charge is not an oxidation state: in a salt it's usually smaller, and in an alloy it also counts how the atoms share the space.", "Our own script averages the atoms' charges, and gives any maximum of the density on a bond between two like atoms of a non-metal or metalloid to those atoms.", "Electrons between the atoms, as in an electride, count as an atom's unless the density has a maximum there.", "The values leave out spin–orbit coupling.", "The remaining notes are on the crystal's structure and ground state.", "The ground state's two gaps alone don't show whether spin–orbit coupling has inverted the bands.", "Without a U, r²SCAN+rVV10 can turn an insulating oxide or halide with moments into a metal.", "r²SCAN+rVV10 can give a metal moments that are too large, or that the real one lacks, and can choose the wrong order."], "caution": "The crystal's structure or ground state is in some doubt; see the notes after the results.", "values": {"mean_charges_e": {"Y": 1.75, "Os": -2.97, "Br": -0.77}, "charges_of_unlike_sites_e": {"Y1": 1.79, "Y2": 1.74, "Y3": 1.78, "Y4": 1.74, "Y5": 1.72, "Br1": -0.82, "Br2": -0.79, "Br3": -0.77, "Br4": -0.76, "Br5": -0.79, "Br6": -0.76, "Br7": -0.76, "Br8": -0.76}, "mean_basin_volumes_Å3": {"Y": 16.2, "Os": 37.3, "Br": 38.1}}, "structure": {"cell": {"a": 9.282, "b": 9.936, "c": 10.639, "alpha": 91.26, "beta": 114.58, "gamma": 111.21}, "sites": [["Y", "2i", 0.194, 0.5894, 0.7211], ["Y", "2i", 0.2312, 0.9067, 0.9395], ["Y", "2i", 0.3344, 0.2564, 0.1844], ["Y", "2i", 0.4078, 0.9562, 0.6658], ["Y", "2i", 0.4715, 0.2926, 0.8974], ["Os", "2i", 0.4688, 0.8392, 0.8891], ["Br", "1a", 0, 0, 0], ["Br", "2i", 0.0828, 0.3567, 0.2386], ["Br", "2i", 0.1082, 0.697, 0.4641], ["Br", "2i", 0.1598, 0.0585, 0.6905], ["Br", "2i", 0.2404, 0.4113, 0.9459], ["Br", "2i", 0.2941, 0.7583, 0.1893], ["Br", "2i", 0.3607, 0.1127, 0.4173], ["Br", "2i", 0.3989, 0.4588, 0.6553]], "relaxed_in": "r²SCAN+rVV10", "starting_structure": "a guess, made by putting other elements into another crystal's structure, and relaxing or resizing it with learned potentials"}, "ground_state": {"method": "r²SCAN+rVV10", "program": "our DFT code", "energy_above_hull_meV_per_atom": 5, "magnetic_order": "ferromagnetic", "kind_of_order_is_decided_in_this_method": false}, "notes_on_the_results": {"notes": ["The remaining notes are on the crystal's structure and ground state.", "The magnetic order is undecided, since a rougher run with opposed spins, which are slight within the atomic spheres, ended near or below parallel spins and wasn't followed up."]}, "run_times": {"this_property": ["Our DFT code, r²SCAN+rVV10 single point with Bader charges (27 atoms, 120 k-points, spin-polarised): 5.8 min on 16 vCPUs (Intel Xeon)."]}}